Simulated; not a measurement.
{"reaction": "WO(CH3O)2Cl2 + CH3OH → WO(CH3O)3Cl + HCl", "what": "Protolysis in the gas: the CH3O of CH3OH takes the place of Cl on W, and that leaves with its H.", "about": "One reaction of two uncharged molecules in the gas. The first is a precursor for atomic layer or chemical vapour deposition, a fragment of one or the product of its earlier exchanges, and the other a co-reactant, etchant, by-product or radical that it may meet. Such reactions run where doses overlap, and are only analogues of those on a surface. The reaction was listed by rule, so the same pair may react faster in another way, and its molecules may never have been made. Each is taken as a monomer, though some, such as BH3 and many of Al's, dimerise. Formulas show which atoms are joined, and no multiple bonds.", "method": {"program": "PySCF 2.15.1, in Gaussian basis sets with density fitting. Elements beyond Kr have scalar-relativistic core potentials, and lighter ones no relativity.", "search": "The learned potential OrbMol-v2 searched each molecule's shapes, conformers and spins. It sought the path from random guesses with the bonds half made, and by drawing the free molecules together, and followed each saddle down on both sides. Isomers of one complex are taken to interconvert freely.", "structures": "The lowest few forms of each molecule and the lowest path's saddles were relaxed in ωB97X-D3(BJ), in def2-TZVP with def2-SVP on C and H. So were that path's intermediates, and the reactants' complex and the deepest one where the potential binds them by over 34 kJ/mol, in one whole spin. That functional also gave the harmonic vibrations (by finite differences), the dipoles, the Mayer bond orders and the Hirshfeld charges, whose free atoms are spherical, spin-restricted Hartree–Fock ones.", "energies": "Single points on those structures in def2-TZVPD, with no counterpoise correction. ωB97M-V is the main method, and each molecule has the spin that is lowest in it. Open shells are unrestricted, and so is a singlet saddle, pair's complex or molecule with a partly filled d shell, where ωB97X-D3(BJ) finds that lower. Those states were tested for stability only in that functional, from which the others start. The d⁰ molecules of Cr, Ru and Os were tested too, unless a doubt says otherwise, but are taken as open shells only where all four functionals prefer that by 8 kJ/mol or more, since exact exchange favours it. Other singlet molecules are restricted and untested. r²SCAN has no exact exchange, and usually puts barriers too low. Spin–orbit coupling is left out, but for the levels of free O, OH and halogen atoms, which are from separate first-order PBE0 runs in our DFT code.", "CCSD(T)": "On restricted Hartree–Fock orbitals with a frozen core, in def2-TZVPP, plus MP2's change on going to def2-QZVPP. It isn't extrapolated to a complete basis. Transition metals' outer s and p shells, and the d shells of Ga to Br and In to I, are correlated in these valence bases with no counterpoise correction, which overbinds their saddles and complexes (by up to 26 kJ/mol, or 39%, in a few tests in MP2).", "thermal_terms": "Ideal gases at 1 bar, of rigid rotors with unscaled harmonic vibrations, each in one conformer. The entropy of modes under about 100 cm⁻¹ is damped by Grimme's formula. All the methods share these terms.", "rates": "Transition-state theory from the free reactants over each saddle, with Eckart's tunnelling. That is in series with their meeting, as hard spheres 5 Å across, and with the products' parting, by detailed balance with such a meeting (or for a single product, with its falling apart at kT/h). They're forward rates, in the limit of high pressure, with any complex in a steady state. An error of 10 kJ/mol changes one eightfold at 300 °C. The shared entropies' error can be tenfold too, and isn't in the spread."}, "known_errors": ["Against measurements on small molecules, ωB97M-V missed three of our five marks. Its reaction enthalpies are off by 7 kJ/mol on average (8%) in 27 cases with no transition metal, which passed, and by 20 (24%) in 14 with one, which missed. Its 16 rates of abstraction are off threefold on average, which passed. Its 12 other rates are off twentyfold, and their changes between like cases by 106%, which missed. The worst are its only two of transition metals: Ti(NMe2)4 with NH3 is ten million times too slow, for no known reason, and Fe(CO)4 with H2, which changes spin, 20,000 times too fast. Its 20 activation energies are off by 7 kJ/mol (42%), which missed. In that order CCSD(T), which lacks that Ti case, is off by 6%, 16%, elevenfold, eightfold and 21%. Four more cases have no calculated rate. Nearly all the rates are of silanes and germanes, and none is of Mo, W, Ru, Rh or Ir, nor of an exchange between centres, a silylation, an addition to an oxo or a transfer of O.", "In 47 random cases with a rate, most of them small, a separate search from other random starts gave one over ten times higher in 1 (2%), by 300,000 times, and over ten times lower in 2.", "DFT refines only the potential's lowest saddle for a stage, unless that fails. "], "molecules": {"WO(CH3O)2Cl2": {"spin": "singlet", "reacting_bonds": ["W–Cl 2.32 Å, order 0.98"], "charges_e": ["W +0.77"], "dipole_D": 3.26, "symmetry_number": 2}, "CH3OH": {"spin": "singlet", "reacting_bonds": ["H–O 0.96 Å, order 0.98"], "dipole_D": 1.78, "symmetry_number": 1}, "WO(CH3O)3Cl": {"spin": "singlet", "reacting_bonds": ["W–O 1.88 Å, order 1.08"], "charges_e": ["W +0.83"], "dipole_D": 2.35, "symmetry_number": 1}, "HCl": {"spin": "singlet", "reacting_bonds": ["H–Cl 1.28 Å, order 0.99"], "dipole_D": 1.26, "symmetry_number": 1}}, "reaction_enthalpy_at_298_K_kJ_mol": {"ωB97M-V": 6.6, "PW6B95-D3(BJ)": 10.2, "PBE0-D3(BJ)": 13.6, "r²SCAN-D4": 9.7, "CCSD(T)": 4.8, "range": "8.8 kJ/mol, 98% of their mean size", "signs": "agree"}, "of_which_zero_point_kJ_mol": -10.7, "reaction_entropy_at_298_K_J_mol_K": -3.6, "ωB97M-V_reaction_free_energy_at_1_bar_kJ_mol": {"100 °C": 8.5, "200 °C": 9.4, "300 °C": 10.3, "400 °C": 11.1}, "paths": [{"whole_spin": "singlet", "tries": 208, "path": "The lowest found. A lower one may exist.", "stages": [{"saddle_between": "the reactants' complex and the products' complex, by descents on the potential, whose saddle is like this one", "imaginary_mode_cm-1": "408i", "enthalpy_over_the_free_reactants_at_298_K_kJ_mol": {"ωB97M-V": -11.3, "PW6B95-D3(BJ)": -6.1, "PBE0-D3(BJ)": -10.8, "r²SCAN-D4": -19.8, "range": "13.7 kJ/mol, 114% of their mean size", "signs": "agree"}, "of_which_zero_point_kJ_mol": -7.2, "entropy_at_298_K_J_mol_K": -166.1, "parting": ["W–Cl 3.00 Å, order 0.31", "H–O 1.36 Å, order 0.26"], "forming": ["W–O 2.00 Å, order 0.73", "H–Cl 1.43 Å, order 0.68"], "charge_on_the_first_reactants_atoms_e": -0.05, "structure_Å": "W 0.00 0.00 0.00; C -1.02 -0.36 2.89; H -1.72 -1.20 2.81; H -1.59 0.59 2.88; H -0.44 -0.44 3.82; O -0.13 -0.36 1.80; C -1.76 0.49 -2.49; H -2.48 -0.34 -2.44; H -1.46 0.67 -3.54; H -2.22 1.40 -2.08; O -0.60 0.18 -1.75; Cl -1.27 1.91 0.45; Cl -2.45 -1.73 0.07; O 1.58 0.53 -0.16; C 0.84 -2.47 -1.51; H 1.87 -2.09 -1.58; H 0.87 -3.57 -1.44; H 0.28 -2.16 -2.40; O 0.23 -1.96 -0.33; H -1.11 -2.17 -0.17"}], "lowest_complexes_found": [{"what": "the reactants' complex", "enthalpy_over_the_free_reactants_at_298_K_kJ_mol": {"ωB97M-V": -58.2, "PW6B95-D3(BJ)": -51.7, "PBE0-D3(BJ)": -48.4, "r²SCAN-D4": -51.4, "range": "9.8 kJ/mol, 19% of their mean size", "signs": "agree"}, "entropy_at_298_K_J_mol_K": -152.6, "parting": ["W–Cl 2.39 Å, order 0.88", "H–O 0.97 Å, order 0.93"], "forming": ["W–O 2.42 Å, order 0.24", "H–Cl 2.45 Å, order 0.03"], "charge_on_the_first_reactants_atoms_e": -0.15}]}], "rates": {"°C": [100, 200, 300, 400], "log10_rate_constant_cm3_per_molecule_and_s": {"ωB97M-V": [-13.6, -13.7, -13.8, -13.9], "PW6B95-D3(BJ)": [-14.3, -14.3, -14.3, -14.3], "PBE0-D3(BJ)": [-13.6, -13.8, -13.9, -13.9], "r²SCAN-D4": [-12.4, -12.8, -13.1, -13.2], "range": [1.9, 1.5, 1.2, 1.1]}, "ωB97M-V_log10_chance_per_collision": [-4.2, -4.4, -4.5, -4.6], "ωB97M-V_limited_at_300_°C_by": "a saddle", "ωB97M-V_tunnelling_factor_at_the_highest_saddle": [1.0, 1.0, 1.0, 1.0]}, "doubts": ["Some of these results are doubtful; see the notes after them."], "notes_on_the_results": {"doubts": ["Its highest saddle lies below the free reactants in electronic energy, where transition-state theory overstates the rate. No barrier was sought on the way into the complex before it."]}, "run_times": ["search over shapes, conformers and spins, with the learned potential OrbMol-v2, 4 runs (2 to 18 atoms): 10 to 83 s each on 4 vCPUs (AMD EPYC).", "ωB97X-D3(BJ) relaxations and vibrations, and single points in four functionals, in PySCF, 2 runs (14 to 18 atoms): 1,428 to 2,054 s each on 8 vCPUs (AMD EPYC, Intel Xeon).", "ωB97X-D3(BJ) relaxations and vibrations, and single points in four functionals, in PySCF, 2 runs (2 to 6 atoms): 8 to 31 s each on 4 vCPUs (AMD EPYC).", "search for a reaction's path, with the learned potential OrbMol-v2, 2 runs (20 atoms): 725 to 952 s each on 16 vCPUs (AMD EPYC).", "ωB97X-D3(BJ) saddle search and vibrations, and single points in four functionals, in PySCF (20 atoms): 1,415 s on 16 vCPUs (AMD EPYC).", "ωB97X-D3(BJ) relaxation of a complex, its vibrations, and single points in four functionals, in PySCF (20 atoms): 3,252 s on 16 vCPUs (AMD EPYC).", "CCSD(T) in a triple-zeta basis, and MP2 in that and a quadruple-zeta one, in PySCF, 2 runs (14 to 18 atoms): 4,341 to 10,654 s each on 32 vCPUs (AMD EPYC).", "CCSD(T) in a triple-zeta basis, and MP2 in that and a quadruple-zeta one, in PySCF, 2 runs (2 to 6 atoms): 4 to 21 s each on 4 vCPUs (AMD EPYC)."]}